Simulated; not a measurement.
{"series": "The (110) films of Pt (fcc)", "what_changes": "the thickness", "about": "These values are gathered from the members' own records, and the series may have further members that aren't given here. A pair of members is compared in the methods that have both. The methods disagree on it if two put it in opposite orders, each by more than any stated margin, and it's otherwise too close to tell if one is within that margin. Signs are counted likewise. A percentage is null where the mean size is within the margin. Agreement between methods doesn't show that they're right.", "quantities": [{"quantity": "the ballistic conductance per area along [1-10], in 1/(fΩ m²)", "methods_and_checks": [{"for": ["0.42 nm, of Pt3"], "about": "Plane-wave DFT in VASP, for perfect, free-standing cuts through the crystal, relaxed in PBEsol in their shortest repeat, and scaled to each other method's lattice. Sizes are nominal. The ballistic conductance counts the open channels at 300 K, and isn't a resistivity. It hasn't been checked against measurements."}, {"for": ["0.69 nm, of Pt5", "1.11 nm, of Pt8", "1.80 nm, of Pt13", "3.05 nm, of Pt22"], "about": "Plane-wave DFT in VASP, for perfect, free-standing cuts through the crystal, relaxed in PBEsol in their shortest repeat, and scaled to each other method's lattice. PBEsol+SOC has spin–orbit coupling. Sizes are nominal. The ballistic conductance counts the open channels at 300 K, and isn't a resistivity. It hasn't been checked against measurements."}], "members": [{"member": "0.42 nm, of Pt3", "PBEsol": 1.8, "r²SCAN": 1.64, "RPBE": 1.69}, {"member": "0.69 nm, of Pt5", "PBEsol": 1.98, "r²SCAN": 1.92, "RPBE": 1.89, "PBEsol+SOC": 1.42}, {"member": "1.11 nm, of Pt8", "PBEsol": 1.81, "r²SCAN": 1.76, "RPBE": 1.75, "PBEsol+SOC": 1.38}, {"member": "1.80 nm, of Pt13", "PBEsol": 1.85, "r²SCAN": 1.77, "RPBE": 1.76, "PBEsol+SOC": 1.35}, {"member": "3.05 nm, of Pt22", "PBEsol": 1.91, "r²SCAN": 1.82, "RPBE": 1.83, "PBEsol+SOC": 1.41}], "agreement": {"margin": 0.06, "all methods": {"on_each_member's_sign": {"agree": 5, "disagree": 0}, "on_each_pair's_order": {"agree": 3, "disagree": 0, "too_close_to_tell": 7}}, "r²SCAN against PBEsol": {"on_each_member's_sign": {"agree": 5, "disagree": 0}, "on_each_pair's_order": {"agree": 5, "disagree": 0, "too_close_to_tell": 5}, "mean_difference": -0.088, "mean_absolute_difference_as_percent_of_the_mean_size": 4.7, "mean_absolute_difference_in_changes_between_members_as_percent_of_their_mean_size": 54.3}, "RPBE against PBEsol": {"on_each_member's_sign": {"agree": 5, "disagree": 0}, "on_each_pair's_order": {"agree": 5, "disagree": 0, "too_close_to_tell": 5}, "mean_difference": -0.086, "mean_absolute_difference_as_percent_of_the_mean_size": 4.6, "mean_absolute_difference_in_changes_between_members_as_percent_of_their_mean_size": 23.9}, "PBEsol+SOC against PBEsol": {"on_each_member's_sign": {"agree": 4, "disagree": 0}, "on_each_pair's_order": {"agree": 1, "disagree": 0, "too_close_to_tell": 5}, "mean_difference": -0.498, "mean_absolute_difference_as_percent_of_the_mean_size": 26.4, "mean_absolute_difference_in_changes_between_members_as_percent_of_their_mean_size": 68.4}}}, {"quantity": "the ballistic conductance per area along [001], in 1/(fΩ m²)", "methods_and_checks": [{"for": ["0.42 nm, of Pt3"], "about": "Plane-wave DFT in VASP, for perfect, free-standing cuts through the crystal, relaxed in PBEsol in their shortest repeat, and scaled to each other method's lattice. Sizes are nominal. The ballistic conductance counts the open channels at 300 K, and isn't a resistivity. It hasn't been checked against measurements."}, {"for": ["0.69 nm, of Pt5", "1.11 nm, of Pt8", "1.80 nm, of Pt13", "3.05 nm, of Pt22"], "about": "Plane-wave DFT in VASP, for perfect, free-standing cuts through the crystal, relaxed in PBEsol in their shortest repeat, and scaled to each other method's lattice. PBEsol+SOC has spin–orbit coupling. Sizes are nominal. The ballistic conductance counts the open channels at 300 K, and isn't a resistivity. It hasn't been checked against measurements."}], "members": [{"member": "0.42 nm, of Pt3", "PBEsol": 1.52, "r²SCAN": 1.43, "RPBE": 1.42}, {"member": "0.69 nm, of Pt5", "PBEsol": 1.86, "r²SCAN": 1.74, "RPBE": 1.75, "PBEsol+SOC": 1.06}, {"member": "1.11 nm, of Pt8", "PBEsol": 1.57, "r²SCAN": 1.48, "RPBE": 1.49, "PBEsol+SOC": 0.88}, {"member": "1.80 nm, of Pt13", "PBEsol": 1.68, "r²SCAN": 1.57, "RPBE": 1.58, "PBEsol+SOC": 0.935}, {"member": "3.05 nm, of Pt22", "PBEsol": 1.73, "r²SCAN": 1.61, "RPBE": 1.59, "PBEsol+SOC": 1.05}], "agreement": {"margin": 0.07, "all methods": {"on_each_member's_sign": {"agree": 5, "disagree": 0}, "on_each_pair's_order": {"agree": 6, "disagree": 0, "too_close_to_tell": 4}}, "r²SCAN against PBEsol": {"on_each_member's_sign": {"agree": 5, "disagree": 0}, "on_each_pair's_order": {"agree": 8, "disagree": 0, "too_close_to_tell": 2}, "mean_difference": -0.106, "mean_absolute_difference_as_percent_of_the_mean_size": 6.3, "mean_absolute_difference_in_changes_between_members_as_percent_of_their_mean_size": 10.7}, "RPBE against PBEsol": {"on_each_member's_sign": {"agree": 5, "disagree": 0}, "on_each_pair's_order": {"agree": 8, "disagree": 0, "too_close_to_tell": 2}, "mean_difference": -0.106, "mean_absolute_difference_as_percent_of_the_mean_size": 6.3, "mean_absolute_difference_in_changes_between_members_as_percent_of_their_mean_size": 15.5}, "PBEsol+SOC against PBEsol": {"on_each_member's_sign": {"agree": 4, "disagree": 0}, "on_each_pair's_order": {"agree": 3, "disagree": 0, "too_close_to_tell": 3}, "mean_difference": -0.729, "mean_absolute_difference_as_percent_of_the_mean_size": 42.6, "mean_absolute_difference_in_changes_between_members_as_percent_of_their_mean_size": 45.1}}}, {"quantity": "the excess energy over the bulk and any surplus element, for the nominal surface, as a mean of both faces, in J/m²", "methods_and_checks": [{"for": ["0.42 nm, of Pt3"], "about": "Plane-wave DFT in VASP, for perfect, free-standing cuts through the crystal, relaxed in PBEsol in their shortest repeat, and scaled to each other method's lattice. Sizes are nominal. The ballistic conductance counts the open channels at 300 K, and isn't a resistivity. It hasn't been checked against measurements."}, {"for": ["0.69 nm, of Pt5", "1.11 nm, of Pt8", "1.80 nm, of Pt13", "3.05 nm, of Pt22"], "about": "Plane-wave DFT in VASP, for perfect, free-standing cuts through the crystal, relaxed in PBEsol in their shortest repeat, and scaled to each other method's lattice. PBEsol+SOC has spin–orbit coupling. Sizes are nominal. The ballistic conductance counts the open channels at 300 K, and isn't a resistivity. It hasn't been checked against measurements."}], "members": [{"member": "0.42 nm, of Pt3", "PBEsol": 2.38, "r²SCAN": 2.07, "RPBE": 1.67}, {"member": "0.69 nm, of Pt5", "PBEsol": 2.27, "r²SCAN": 2.03, "RPBE": 1.59}, {"member": "1.11 nm, of Pt8", "PBEsol": 2.3, "r²SCAN": 2.09, "RPBE": 1.63}, {"member": "1.80 nm, of Pt13", "PBEsol": 2.3, "r²SCAN": 2.07, "RPBE": 1.62}, {"member": "3.05 nm, of Pt22", "PBEsol": 2.29, "r²SCAN": 2.07, "RPBE": 1.62}], "agreement": {"margin": 0.03, "all methods": {"on_each_member's_sign": {"agree": 5, "disagree": 0}, "on_each_pair's_order": {"agree": 1, "disagree": 0, "too_close_to_tell": 9}}, "r²SCAN against PBEsol": {"on_each_member's_sign": {"agree": 5, "disagree": 0}, "on_each_pair's_order": {"agree": 1, "disagree": 0, "too_close_to_tell": 9}, "mean_difference": -0.242, "mean_absolute_difference_as_percent_of_the_mean_size": 10.5, "mean_absolute_difference_in_changes_between_members_as_percent_of_their_mean_size": 95.7}, "RPBE against PBEsol": {"on_each_member's_sign": {"agree": 5, "disagree": 0}, "on_each_pair's_order": {"agree": 4, "disagree": 0, "too_close_to_tell": 6}, "mean_difference": -0.682, "mean_absolute_difference_as_percent_of_the_mean_size": 29.5, "mean_absolute_difference_in_changes_between_members_as_percent_of_their_mean_size": 39.1}}}]}